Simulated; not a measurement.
{"series": "Wet etching by HF₂⁻, with 3 further water molecules: In(OH)₂(H₂O) bound to a metal through O", "what_changes": "the group that leaves", "about": "These values are gathered from the members' own records, and the series may have further members that aren't given here. A pair of members is compared in the methods that have both. The methods disagree on it if two put it in opposite orders, each by more than any stated margin, and it's otherwise too close to tell if one is within that margin. Signs are counted likewise. A percentage is null where the mean size is within the margin. Agreement between methods doesn't show that they're right.", "quantities": [{"quantity": "the free-energy barrier at 25 °C, in kJ/mol, as the largest rise from the separate reactants, their complex or an intermediate", "methods_and_checks": ["Each cluster is a free molecule, whose name gives the bond that breaks after a dash, or as atoms 1 and 2 of its SMILES, and one step's rate isn't a film's etch rate. The functionals' values are def2-TZVPD single points by PySCF 2.15.1, in SMD water unless another continuum is named, on B3LYP-D4's structures, which a learned potential proposed, and with B3LYP-D4's vibrations. Any CCSD(T) is Psi4 1.11's DLPNO, with MP2's correction to the basis limit and ωB97M-V's solvation. The separate reactants are the cluster alone, and the etchant with its waters, each at 1 mol/L but for water, which is pure. Every method's barrier is along the path whose top is the lowest found by ωB97M-V, though it may start from a minimum beside that path, and every method's highest free energy is on that same path, which needn't be the lowest by the other methods. These calculations missed their check against measurements. ωB97M-V's barriers are 13 kJ/mol (17%) off on average for molecules in water, and order 49 of 53 clearly different pairs rightly, but its differences are about as far off as the measured ones are large. Against films' etch rates it's 27 kJ/mol (30%) off for Si, Ge and their compounds, and 44 (54%) too low for metals' oxides. It orders only 24 of 35 clear pairs of films rightly, and wrongly makes nitride faster than silica in dilute HF, and Ge slower than Si in H₂O₂.", "A metal starts with at most four neighbours here, fewer than it has in many solids, and so may react far more easily than its film. Its levels include its uptake of water, which is taken to be fast, so they aren't like for like with a nonmetal's. It can take up only the case's own few waters, which it shares with any second metal, so it may still have too few."], "members": [{"member": "In(OH)₂(H₂O)–OIn(OH)₂(H₂O)", "note": "Binding first. The cluster's form has OH(In) and OH(In)(In) in place of the named form's O(In)(In) and OH₂(In), since none was found that is clearly lower by ωB97M-V.", "ωB97M-V": 35.0, "PBE0-D3(BJ)": 36.7, "r²SCAN-D4": 35.4, "LC-ωPBE-D3(BJ)": 35.4, "ωB97M-V in C-PCM": 42.3}, {"member": "In(OH)₂(H₂O)–OGa(OH)₂(H₂O)", "note": "Binding first. The cluster's form has OH(Ga) and OH(Ga)(In) in place of the named form's O(Ga)(In) and OH₂(Ga), since none was found that is clearly lower by ωB97M-V.", "ωB97M-V": 44.0, "PBE0-D3(BJ)": 38.7, "r²SCAN-D4": 40.0, "LC-ωPBE-D3(BJ)": 41.9, "ωB97M-V in C-PCM": 51.1}, {"member": "In(OH)₂(H₂O)–OZn(OH)(H₂O)₂", "note": "Binding first. The cluster's form has OH(In) and OH(In)(Zn) in place of the named form's O(In)(Zn) and OH₂(In), since none was found that is clearly lower by ωB97M-V.", "ωB97M-V": 34.2, "PBE0-D3(BJ)": 26.3, "r²SCAN-D4": 32.5, "LC-ωPBE-D3(BJ)": 30.0, "ωB97M-V in C-PCM": 38.0}, {"member": "In(OH)₂(H₂O)–OSn(OH)₃", "note": "Binding first.", "ωB97M-V": 53.7, "PBE0-D3(BJ)": 48.2, "r²SCAN-D4": 51.7, "LC-ωPBE-D3(BJ)": 52.8, "ωB97M-V in C-PCM": 59.0}], "agreement": {"margin": 4.0, "all methods": {"on_each_member's_sign": {"agree": 4, "disagree": 0}, "on_each_pair's_order": {"agree": 4, "disagree": 0, "too_close_to_tell": 2}}, "PBE0-D3(BJ) against ωB97M-V": {"on_each_member's_sign": {"agree": 4, "disagree": 0}, "on_each_pair's_order": {"agree": 4, "disagree": 0, "too_close_to_tell": 2}, "mean_difference": -4.25, "mean_absolute_difference_as_percent_of_the_mean_size": 12.2, "mean_absolute_difference_in_changes_between_members_as_percent_of_their_mean_size": 43.0}, "r²SCAN-D4 against ωB97M-V": {"on_each_member's_sign": {"agree": 4, "disagree": 0}, "on_each_pair's_order": {"agree": 5, "disagree": 0, "too_close_to_tell": 1}, "mean_difference": -1.83, "mean_absolute_difference_as_percent_of_the_mean_size": 4.9, "mean_absolute_difference_in_changes_between_members_as_percent_of_their_mean_size": 20.0}, "LC-ωPBE-D3(BJ) against ωB97M-V": {"on_each_member's_sign": {"agree": 4, "disagree": 0}, "on_each_pair's_order": {"agree": 5, "disagree": 0, "too_close_to_tell": 1}, "mean_difference": -1.7, "mean_absolute_difference_as_percent_of_the_mean_size": 4.6, "mean_absolute_difference_in_changes_between_members_as_percent_of_their_mean_size": 22.2}, "ωB97M-V in C-PCM against ωB97M-V": {"on_each_member's_sign": {"agree": 4, "disagree": 0}, "on_each_pair's_order": {"agree": 5, "disagree": 0, "too_close_to_tell": 1}, "mean_difference": 5.87, "mean_absolute_difference_as_percent_of_the_mean_size": 14.1, "mean_absolute_difference_in_changes_between_members_as_percent_of_their_mean_size": 18.2}}}, {"quantity": "the path's highest free energy above the separate reactants at 25 °C, in kJ/mol", "methods_and_checks": ["Each cluster is a free molecule, whose name gives the bond that breaks after a dash, or as atoms 1 and 2 of its SMILES, and one step's rate isn't a film's etch rate. The functionals' values are def2-TZVPD single points by PySCF 2.15.1, in SMD water unless another continuum is named, on B3LYP-D4's structures, which a learned potential proposed, and with B3LYP-D4's vibrations. Any CCSD(T) is Psi4 1.11's DLPNO, with MP2's correction to the basis limit and ωB97M-V's solvation. The separate reactants are the cluster alone, and the etchant with its waters, each at 1 mol/L but for water, which is pure. Every method's barrier is along the path whose top is the lowest found by ωB97M-V, though it may start from a minimum beside that path, and every method's highest free energy is on that same path, which needn't be the lowest by the other methods. These calculations missed their check against measurements. ωB97M-V's barriers are 13 kJ/mol (17%) off on average for molecules in water, and order 49 of 53 clearly different pairs rightly, but its differences are about as far off as the measured ones are large. Against films' etch rates it's 27 kJ/mol (30%) off for Si, Ge and their compounds, and 44 (54%) too low for metals' oxides. It orders only 24 of 35 clear pairs of films rightly, and wrongly makes nitride faster than silica in dilute HF, and Ge slower than Si in H₂O₂.", "A metal starts with at most four neighbours here, fewer than it has in many solids, and so may react far more easily than its film. Its levels include its uptake of water, which is taken to be fast, so they aren't like for like with a nonmetal's. It can take up only the case's own few waters, which it shares with any second metal, so it may still have too few."], "members": [{"member": "In(OH)₂(H₂O)–OIn(OH)₂(H₂O)", "ωB97M-V": -24.5, "PBE0-D3(BJ)": -4.9, "r²SCAN-D4": -41.7, "LC-ωPBE-D3(BJ)": -9.6, "ωB97M-V in C-PCM": -56.7}, {"member": "In(OH)₂(H₂O)–OGa(OH)₂(H₂O)", "ωB97M-V": -18.5, "PBE0-D3(BJ)": -6.8, "r²SCAN-D4": -34.5, "LC-ωPBE-D3(BJ)": -7.0, "ωB97M-V in C-PCM": -48.6}, {"member": "In(OH)₂(H₂O)–OZn(OH)(H₂O)₂", "ωB97M-V": 10.5, "PBE0-D3(BJ)": 13.4, "r²SCAN-D4": -4.4, "LC-ωPBE-D3(BJ)": 17.6, "ωB97M-V in C-PCM": -1.9}, {"member": "In(OH)₂(H₂O)–OSn(OH)₃", "ωB97M-V": -67.2, "PBE0-D3(BJ)": -51.3, "r²SCAN-D4": -82.8, "LC-ωPBE-D3(BJ)": -58.6, "ωB97M-V in C-PCM": -91.0}], "agreement": {"margin": 4.0, "all methods": {"on_each_member's_sign": {"agree": 3, "disagree": 1}, "on_each_pair's_order": {"agree": 5, "disagree": 0, "too_close_to_tell": 1}}, "PBE0-D3(BJ) against ωB97M-V": {"on_each_member's_sign": {"agree": 4, "disagree": 0}, "on_each_pair's_order": {"agree": 5, "disagree": 0, "too_close_to_tell": 1}, "mean_difference": 12.5, "mean_absolute_difference_as_percent_of_the_mean_size": 41.5, "mean_absolute_difference_in_changes_between_members_as_percent_of_their_mean_size": 22.7}, "r²SCAN-D4 against ωB97M-V": {"on_each_member's_sign": {"agree": 3, "disagree": 1}, "on_each_pair's_order": {"agree": 6, "disagree": 0}, "mean_difference": -15.9, "mean_absolute_difference_as_percent_of_the_mean_size": 52.8, "mean_absolute_difference_in_changes_between_members_as_percent_of_their_mean_size": 3.1}, "LC-ωPBE-D3(BJ) against ωB97M-V": {"on_each_member's_sign": {"agree": 4, "disagree": 0}, "on_each_pair's_order": {"agree": 5, "disagree": 0, "too_close_to_tell": 1}, "mean_difference": 10.5, "mean_absolute_difference_as_percent_of_the_mean_size": 34.9, "mean_absolute_difference_in_changes_between_members_as_percent_of_their_mean_size": 11.0}, "ωB97M-V in C-PCM against ωB97M-V": {"on_each_member's_sign": {"agree": 3, "disagree": 0, "too_close_to_tell": 1}, "on_each_pair's_order": {"agree": 6, "disagree": 0}, "mean_difference": -24.6, "mean_absolute_difference_as_percent_of_the_mean_size": 81.6, "mean_absolute_difference_in_changes_between_members_as_percent_of_their_mean_size": 27.5}}}]}